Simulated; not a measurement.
{"material": "R-3c Ga₂O₃(01-12) on Cm AlGa₃N₄(010) [wurtzite (11-20)]", "family": "junctions of semiconductors and insulators", "design": {"substrate": "AlGa3N4", "film": "Ga2O3 R-3c", "fit": 1}, "method": "One abrupt interface between two stoichiometric slabs in vacuum, at 0 K, with the film strained to the substrate. Indices are on the axes of each space group's standard setting. Each crystal was relaxed beforehand in r²SCAN+rVV10 in VASP. The learned potential PET-MAD ranked its faces and endings, and with D3 chose the arrangement, and but for magnetic metals and some other magnets set the film's thinning and inner displacements and each slab's far face, which DFT holds as they are. r²SCAN+rVV10 in our DFT code (PAW, 480 eV, dipole correction) relaxed up to 6 Å on each side of the interface, and the same atoms of each slab alone, for up to three pairs of endings. The values are those of the pair with the highest work of separation less the cost of its two cuts, which is the potential's less what the bare slabs gain in DFT. Band edges are those of the unstrained bulk crystals in HSE06, plus any spin–orbit shift from r²SCAN in VASP, lined up by the atoms' potentials in each slab's middle, and followed to the interface along any field there.", "check_against_measurements": {"summary": "The valence offsets were compared with published measurements on 103 pairs, whatever face was measured, and the conduction offsets on 40, many of them derived from measured gaps. They were 0.91 and 0.93 eV off (root mean square). Half of the valence offsets were within 0.38 eV, but 19 missed by over 1 eV, and the worst by 3.9 eV. Sorted afterwards, those with a face that is said to be made neutral by a partly filled plane, or with a warning of a field, did no better than predicting no change, and those with a gap of over 6 eV were about 1.2 eV off. The work and the dipole are unchecked. About a fifth of the library was added after this comparison: most of its magnets, ordered alloys and semimetals, every crystal of over 24 atoms, and those with Pr, Nd or a noble gas.", "properties": {"valence offset": {"bar": "missed, with a mean error in a change of 0.92 eV, against a bar of 0.35 and 1.76 for predicting no change", "least_change_taken_as_resolved": "0.95 eV"}, "conduction offset": {"bar": "missed, with a mean error in a change of 0.70 eV, against a bar of 0.35 and 1.42 for predicting no change", "least_change_taken_as_resolved": "0.95 eV"}}}, "known_limit": "Our DFT code often warns that a k-mesh, which is shifted off Γ, lacks the crystal's symmetry. For 107 bulk crystals with that warning, the HSE06 gaps were within 0.1 eV of VASP's. Its effect on the slabs is untested.", "warnings": ["AlGa₃N₄ is a small ordered cell, which stands for a crystal whose mixed atoms are usually disordered. Its gap and band edges may differ from a random one's by a few tenths of an eV.", "Nothing tests how far the two crystals would react in time, or whether this interface could be grown. Other faces, endings or oxygen contents can give very different values."], "substrate": {"formula": "AlGa3N4", "space_group": "Cm", "lattice_lengths_A": [11.642, 3.161, 5.475], "face": "(010)", "cells_in_the_ending": 1, "outer_planes_before_relaxing": "AlGa₃N₄, AlGa₃N₄ at 1.6 Å", "on_the_relaxed_bare_face": "each element's outermost atom lies at a depth of 0.0 Å for N, 0.2 Å for Ga and 0.3 Å for Al", "hse06_gap_eV": 3.73, "r2scan_rvv10_gap_without_spin_orbit_coupling_eV": 2.87, "spin_orbit_coupling_included": true, "bare_ionisation_energy_eV": 6.68, "bare_electron_affinity_eV": 2.95}, "film": {"formula": "Ga2O3", "space_group": "R-3c", "lattice_lengths_A": [4.985, 4.985, 13.421], "face": "(01-12)", "cells_in_the_ending": 1, "outer_planes_before_relaxing": "O₂, Ga₂ at 0.3 Å, O₂ at 1.1 Å, Ga₂ at 1.9 Å", "on_the_relaxed_bare_face": "each element's outermost atom lies at a depth of 0.0 Å for O and 0.4 Å for Ga", "note": "The lattice lengths are the unstrained crystal's, and the bare levels the strained film's.", "hse06_gap_eV": 4.63, "r2scan_rvv10_gap_without_spin_orbit_coupling_eV": 3.53, "spin_orbit_coupling_included": true, "bare_ionisation_energy_eV": 8.16, "bare_electron_affinity_eV": 3.53}, "fit": "2 cells of Ga₂O₃(01-12) on 1 of AlGa₃N₄(010), with [01-1-1] along [001], in 56.3 Å² and 196 atoms; the film is strained by +3.0% and +2.9% in the plane and −2.7% along its normal", "values": {"valence_offset_eV": -1.28, "conduction_offset_eV": -0.38, "work_of_separation_J_per_m2": 3.25, "shortest_distance_across_A": 1.8, "interface_dipole_eV": 0.2, "alignment": "staggered (type II), with the lower conduction edge in Ga₂O₃ and the higher valence edge in AlGa₃N₄"}, "standard_errors": {}, "definitions": {"valence_offset_eV": "The film's valence edge less the substrate's.", "conduction_offset_eV": "The film's conduction edge less the substrate's.", "work_of_separation_J_per_m2": "The energy to part the interface into two relaxed slabs, with the film still strained.", "shortest_distance_across_A": "The shortest distance between an atom of the substrate and one of the film.", "interface_dipole_eV": "How far joining raises the film's levels against the substrate's, from where a common vacuum level puts them."}, "search": ["the learned potential PET-MAD, with D3's dispersion, relaxed 32 placings, and has a work of separation of 3.20 J/m² for this one", "AlGa₃N₄ ends, before relaxing and in one cell of its face, in AlGa₃N₄, AlGa₃N₄ at 1.6 Å", "Ga₂O₃ ends, before relaxing and in one cell of its face, in O₂, Ga₂ at 0.3 Å, O₂ at 1.1 Å, Ga₂ at 1.9 Å", "AlGa₃N₄'s indices are on its ordered cell's axes, and its (010) is the (11-20) face of its parent wurtzite"], "other_endings": [], "bonding": "shortest distance across 1.80 Å (O–Al, the film's atom first); contacts within 1.17 times their covalent radii and 0.7 Å of both atoms' shortest: O–Al 1.8 per nm² at 1.80 Å, O–Ga 5.3 per nm² at 1.90–1.91 Å, Ga–N 7.1 per nm² at 1.96–1.97 Å", "structure": {"cell_A": [[5.475, 0.0, 0.0], [0.001, 10.274, 0.0], [0.0, 0.0, 50.4]], "symbols": "Ga Ga Ga Al N N N N Ga Ga Ga Al N N N N Ga Ga Ga Al N N N N Ga Ga Ga Al N N N N Ga Ga Ga Al N N N N Ga Ga Ga Al N N N N Ga Ga Ga Al N N N N Ga Ga Ga Al N N N N Ga Ga Ga Al N N N N Ga Ga Ga Al N N N N Ga Ga Ga Al N N N N Ga Ga Ga Al N N N N O O Ga Ga O O Ga Ga O O O O Ga Ga O O Ga Ga O O O O Ga Ga O O Ga Ga O O O O Ga Ga O O Ga Ga O O O O Ga Ga O O Ga Ga O O O O Ga Ga O O Ga Ga O O O O Ga Ga O O Ga Ga O O O O Ga Ga O O Ga Ga O O O O Ga Ga O O Ga Ga O O O O Ga Ga O O Ga Ga O O", "substrate_atoms": 96, "positions_from_the_learned_potential_A": [[2.54, 5.03, 7.89], [1.08, 2.45, 7.9], [2.56, 10.17, 7.89], [1.09, 7.61, 7.92], [2.76, 3.22, 7.75], [0.88, 0.65, 7.64], [2.71, 8.36, 7.69], [0.9, 5.85, 7.68], [5.45, 0.0, 9.21], [3.67, 7.72, 9.22], [5.46, 5.15, 9.21], [3.66, 2.59, 9.24], [0.04, 8.32, 9.27], [3.65, 5.78, 9.25], [5.44, 3.2, 9.26], [3.65, 0.69, 9.25], [2.73, 5.14, 10.86], [0.92, 2.58, 10.86], [2.74, 0.01, 10.86], [0.92, 7.72, 10.86], [2.78, 3.17, 10.85], [0.9, 0.63, 10.83], [2.71, 8.34, 10.84], [0.91, 5.81, 10.83], [5.48, 10.27, 12.42], [3.65, 7.72, 12.42], [0.01, 5.16, 12.42], [3.65, 2.59, 12.42], [0.04, 8.31, 12.42], [3.65, 5.77, 12.42], [5.44, 3.21, 12.42], [3.66, 0.69, 12.42], [2.74, 5.14, 14.0], [0.91, 2.58, 14.0], [2.75, 0.02, 14.0], [0.92, 7.72, 14.0], [2.78, 3.17, 14.0], [0.91, 0.64, 14.0], [2.7, 8.34, 14.0], [0.92, 5.83, 14.0], [5.48, 10.27, 15.58], [3.65, 7.72, 15.58], [0.01, 5.16, 15.58], [3.65, 2.59, 15.58], [0.04, 8.31, 15.58], [3.65, 5.77, 15.58], [5.44, 3.21, 15.58], [3.66, 0.69, 15.58], [2.74, 5.14, 17.16], [0.91, 2.58, 17.16], [2.75, 0.02, 17.16], [0.92, 7.72, 17.16], [2.78, 3.17, 17.16], [0.91, 0.64, 17.16], [2.7, 8.34, 17.16], [0.92, 5.83, 17.16], [5.48, 10.27, 18.74], [3.65, 7.72, 18.74], [0.01, 5.16, 18.74], [3.65, 2.59, 18.74], [0.04, 8.31, 18.74], [3.65, 5.77, 18.74], [5.44, 3.21, 18.74], [3.66, 0.69, 18.74], [2.74, 5.14, 20.33], [0.92, 2.58, 20.32], [2.75, 0.02, 20.33], [0.92, 7.72, 20.31], [2.78, 3.18, 20.32], [0.91, 0.64, 20.32], [2.7, 8.35, 20.31], [0.92, 5.82, 20.32], [5.47, 10.27, 21.89], [3.66, 7.73, 21.89], [0.0, 5.15, 21.89], [3.67, 2.59, 21.89], [0.04, 8.31, 21.88], [3.65, 5.78, 21.9], [5.45, 3.2, 21.89], [3.65, 0.69, 21.91], [2.72, 5.16, 23.49], [0.95, 2.57, 23.46], [2.72, 0.05, 23.5], [0.93, 7.7, 23.45], [2.78, 3.21, 23.46], [0.9, 0.64, 23.47], [2.69, 8.38, 23.45], [0.91, 5.81, 23.47], [5.4, 10.24, 24.99], [3.67, 7.78, 24.97], [5.42, 5.11, 24.99], [3.69, 2.66, 25.01], [0.03, 8.27, 24.94], [3.61, 5.87, 25.05], [5.47, 3.14, 24.97], [3.61, 0.78, 25.05], [3.75, 3.73, 42.76], [1.01, 4.81, 42.76], [4.66, 5.32, 42.34], [1.93, 8.35, 42.34], [0.5, 7.16, 41.82], [3.23, 6.51, 41.82], [4.41, 8.04, 41.05], [1.67, 5.63, 41.05], [5.13, 4.72, 40.58], [2.4, 3.81, 40.58], [1.5, 6.35, 39.28], [4.24, 7.32, 39.28], [2.23, 8.13, 38.89], [4.97, 5.54, 38.89], [3.48, 4.54, 38.18], [0.74, 3.99, 38.18], [1.99, 5.56, 37.46], [4.73, 8.11, 37.46], [2.74, 7.34, 37.11], [0.0, 6.33, 37.11], [4.56, 3.76, 35.72], [1.82, 4.77, 35.72], [5.31, 5.54, 35.37], [2.57, 8.12, 35.37], [1.08, 7.11, 34.65], [3.81, 6.55, 34.65], [5.06, 8.12, 33.93], [2.32, 5.55, 33.93], [0.33, 4.77, 33.58], [3.08, 3.76, 33.58], [2.16, 6.33, 32.19], [4.89, 7.34, 32.19], [2.9, 8.11, 31.84], [0.16, 5.55, 31.84], [4.16, 4.54, 31.1], [1.41, 3.99, 31.11], [2.66, 5.54, 30.4], [5.39, 8.12, 30.41], [3.4, 7.33, 30.06], [0.67, 6.34, 30.06], [5.22, 3.76, 28.62], [2.49, 4.76, 28.67], [0.46, 5.58, 28.34], [3.23, 8.09, 28.33], [1.74, 7.1, 27.57], [4.48, 6.57, 27.6], [0.31, 8.13, 26.89], [2.91, 5.46, 26.84], [0.96, 4.91, 26.58], [3.42, 3.6, 26.52], [3.75, 8.86, 42.76], [1.01, 9.94, 42.76], [4.66, 0.18, 42.34], [1.93, 3.21, 42.34], [0.5, 2.02, 41.82], [3.23, 1.37, 41.82], [4.41, 2.91, 41.05], [1.67, 0.49, 41.05], [5.13, 9.86, 40.58], [2.4, 8.95, 40.58], [1.5, 1.21, 39.28], [4.24, 2.18, 39.28], [2.23, 2.99, 38.89], [4.97, 0.4, 38.89], [3.48, 9.68, 38.18], [0.74, 9.12, 38.18], [1.99, 0.42, 37.46], [4.72, 2.98, 37.46], [2.74, 2.2, 37.11], [0.0, 1.19, 37.11], [4.56, 8.89, 35.72], [1.82, 9.91, 35.72], [5.31, 0.41, 35.37], [2.57, 2.98, 35.37], [1.08, 1.97, 34.65], [3.81, 1.42, 34.65], [5.06, 2.99, 33.93], [2.32, 0.41, 33.93], [0.33, 9.91, 33.58], [3.08, 8.9, 33.58], [2.16, 1.19, 32.19], [4.89, 2.2, 32.19], [2.9, 2.98, 31.84], [0.16, 0.41, 31.84], [4.16, 9.67, 31.11], [1.41, 9.12, 31.12], [2.66, 0.41, 30.4], [5.39, 2.98, 30.4], [3.41, 2.2, 30.06], [0.66, 1.21, 30.07], [5.24, 8.89, 28.64], [2.49, 9.91, 28.68], [0.47, 0.43, 28.35], [3.25, 2.95, 28.32], [1.74, 1.94, 27.6], [4.49, 1.44, 27.6], [0.36, 2.99, 26.89], [2.92, 0.34, 26.84], [0.97, 10.04, 26.57], [3.53, 8.79, 26.58]], "relaxed_positions_A": [[2.54, 5.03, 7.89], [1.08, 2.45, 7.9], [2.56, 10.17, 7.89], [1.09, 7.61, 7.92], [2.76, 3.22, 7.75], [0.88, 0.65, 7.64], [2.71, 8.36, 7.69], [0.9, 5.85, 7.68], [5.45, 0.0, 9.21], [3.67, 7.72, 9.22], [5.46, 5.15, 9.21], [3.66, 2.59, 9.24], [0.04, 8.32, 9.27], [3.65, 5.78, 9.25], [5.44, 3.2, 9.26], [3.65, 0.69, 9.25], [2.73, 5.14, 10.86], [0.92, 2.58, 10.86], [2.74, 0.01, 10.86], [0.92, 7.72, 10.86], [2.78, 3.17, 10.85], [0.9, 0.63, 10.83], [2.71, 8.34, 10.84], [0.91, 5.81, 10.83], [5.48, 10.27, 12.42], [3.65, 7.72, 12.42], [0.01, 5.16, 12.42], [3.65, 2.59, 12.42], [0.04, 8.31, 12.42], [3.65, 5.77, 12.42], [5.44, 3.21, 12.42], [3.66, 0.69, 12.42], [2.74, 5.14, 14.0], [0.91, 2.58, 14.0], [2.75, 0.02, 14.0], [0.92, 7.72, 14.0], [2.78, 3.17, 14.0], [0.91, 0.64, 14.0], [2.7, 8.34, 14.0], [0.92, 5.83, 14.0], [5.48, 10.27, 15.58], [3.65, 7.72, 15.58], [0.01, 5.16, 15.58], [3.65, 2.59, 15.58], [0.04, 8.31, 15.58], [3.65, 5.77, 15.58], [5.44, 3.21, 15.58], [3.66, 0.69, 15.58], [2.74, 5.14, 17.16], [0.91, 2.58, 17.16], [2.75, 0.02, 17.16], [0.92, 7.72, 17.16], [2.78, 3.17, 17.16], [0.91, 0.64, 17.16], [2.7, 8.34, 17.16], [0.92, 5.83, 17.16], [5.48, 10.27, 18.74], [3.65, 7.72, 18.74], [0.01, 5.16, 18.74], [3.65, 2.59, 18.74], [0.04, 8.31, 18.74], [3.65, 5.77, 18.74], [5.44, 3.21, 18.74], [3.66, 0.69, 18.74], [2.74, 5.14, 20.32], [0.92, 2.58, 20.32], [2.75, 0.02, 20.32], [0.92, 7.72, 20.31], [2.78, 3.18, 20.32], [0.91, 0.64, 20.32], [2.71, 8.35, 20.32], [0.92, 5.82, 20.32], [5.47, 10.27, 21.89], [3.66, 7.72, 21.89], [0.0, 5.15, 21.89], [3.67, 2.59, 21.9], [0.04, 8.31, 21.88], [3.64, 5.78, 21.91], [5.45, 3.2, 21.89], [3.65, 0.69, 21.91], [2.72, 5.15, 23.5], [0.95, 2.56, 23.46], [2.72, 0.05, 23.5], [0.93, 7.7, 23.45], [2.78, 3.21, 23.46], [0.9, 0.63, 23.48], [2.69, 8.38, 23.45], [0.91, 5.81, 23.48], [5.41, 10.24, 25.0], [3.67, 7.77, 24.97], [5.42, 5.11, 24.99], [3.69, 2.65, 25.01], [0.03, 8.27, 24.94], [3.61, 5.87, 25.06], [5.47, 3.14, 24.98], [3.62, 0.78, 25.05], [3.75, 3.72, 42.76], [1.01, 4.8, 42.76], [4.67, 5.32, 42.34], [1.93, 8.35, 42.34], [0.5, 7.16, 41.82], [3.24, 6.51, 41.82], [4.41, 8.04, 41.05], [1.67, 5.62, 41.05], [5.13, 4.72, 40.58], [2.4, 3.81, 40.58], [1.5, 6.35, 39.28], [4.24, 7.32, 39.28], [2.23, 8.13, 38.89], [4.97, 5.54, 38.89], [3.48, 4.54, 38.18], [0.74, 3.98, 38.18], [1.99, 5.55, 37.46], [4.73, 8.11, 37.46], [2.74, 7.34, 37.11], [0.01, 6.33, 37.12], [4.56, 3.76, 35.72], [1.82, 4.77, 35.72], [5.31, 5.54, 35.37], [2.57, 8.12, 35.37], [1.08, 7.11, 34.65], [3.82, 6.55, 34.65], [5.06, 8.12, 33.93], [2.32, 5.54, 33.93], [0.34, 4.77, 33.58], [3.08, 3.76, 33.58], [2.16, 6.32, 32.19], [4.89, 7.34, 32.19], [2.9, 8.11, 31.84], [0.17, 5.55, 31.84], [4.16, 4.54, 31.12], [1.41, 3.99, 31.12], [2.66, 5.54, 30.4], [5.4, 8.12, 30.41], [3.4, 7.33, 30.07], [0.67, 6.34, 30.07], [5.22, 3.76, 28.63], [2.49, 4.76, 28.68], [0.46, 5.58, 28.35], [3.22, 8.09, 28.33], [1.73, 7.1, 27.58], [4.47, 6.57, 27.61], [0.31, 8.14, 26.89], [2.91, 5.46, 26.84], [0.96, 4.91, 26.59], [3.42, 3.6, 26.52], [3.75, 8.86, 42.76], [1.01, 9.94, 42.76], [4.67, 0.18, 42.34], [1.93, 3.21, 42.34], [0.5, 2.02, 41.82], [3.24, 1.37, 41.82], [4.41, 2.9, 41.05], [1.67, 0.49, 41.05], [5.13, 9.86, 40.58], [2.4, 8.95, 40.58], [1.5, 1.21, 39.28], [4.24, 2.18, 39.28], [2.23, 2.99, 38.89], [4.97, 0.4, 38.89], [3.48, 9.68, 38.18], [0.74, 9.12, 38.18], [1.99, 0.42, 37.46], [4.73, 2.98, 37.46], [2.74, 2.2, 37.11], [0.01, 1.19, 37.12], [4.56, 8.89, 35.72], [1.82, 9.9, 35.72], [5.31, 0.41, 35.37], [2.57, 2.98, 35.37], [1.08, 1.97, 34.65], [3.81, 1.42, 34.65], [5.06, 2.99, 33.93], [2.32, 0.41, 33.93], [0.34, 9.91, 33.58], [3.08, 8.9, 33.58], [2.16, 1.19, 32.19], [4.89, 2.2, 32.19], [2.9, 2.97, 31.84], [0.16, 0.41, 31.84], [4.16, 9.67, 31.12], [1.41, 9.12, 31.13], [2.67, 0.41, 30.4], [5.39, 2.98, 30.4], [3.41, 2.2, 30.07], [0.66, 1.2, 30.07], [5.23, 8.9, 28.66], [2.49, 9.9, 28.69], [0.47, 0.43, 28.35], [3.25, 2.95, 28.32], [1.74, 1.94, 27.61], [4.48, 1.43, 27.61], [0.36, 2.99, 26.89], [2.92, 0.34, 26.84], [0.97, 10.04, 26.58], [3.53, 8.79, 26.59]], "largest_force_eV_per_A": 0.068}, "notes_on_the_results": {"warnings": ["Alone, the slab of Ga₂O₃ carries a field, by which its bare levels were moved 0.13 eV."]}, "run_times": ["structure search with the learned potential PET-MAD and D3 (196 atoms): 599 s on 16 vCPUs (AMD EPYC).", "r²SCAN+rVV10 potentials and edges of a bulk crystal in our DFT code, 2 runs (8 to 10 atoms): 5 to 8 s each on 16 vCPUs (AMD EPYC, Intel Xeon).", "HSE06 band edges of a bulk crystal in our DFT code, 2 runs (8 to 10 atoms): 7 to 14 s each on 16 vCPUs (AMD EPYC, Intel Xeon).", "r²SCAN+rVV10 relaxation of a slab in our DFT code, 3 runs (96 to 196 atoms): 62 to 342 s each on 16 vCPUs (AMD EPYC).", "r²SCAN+rVV10 single point of a slab in our DFT code, 3 runs (96 to 196 atoms): 41 to 144 s each on 16 vCPUs (AMD EPYC)."]}